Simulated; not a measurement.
{"subject": "Diffusion of Al as an interstitial along the Σ3 (112)[1-10] symmetric tilt boundary of TiN (rock salt)", "series": ["Interstitials diffusing along the Σ3 (112)[1-10] symmetric tilt boundary of TiN (rock salt), in which the moving element changes", "Diffusion of Al as an interstitial along grain boundaries of TiN (rock salt), in which the boundary changes"], "method": "Plane-wave PAW r²SCAN, at a cutoff of 510 eV, with no spin–orbit coupling, zero-point energy, tunnelling or entropy. The periodic cell has 240 sites and one defect, 9.5 Å from its images. Its size is fixed, as are the atoms at its second boundary, 13.4 Å away. The perfect crystal's cell has 128 sites, and meshes that are about as dense. The perfect crystal's lowest form was also relaxed in r²SCAN in a cell of 432 sites. That changes its lowest energy by -0.17 eV in r²SCAN, and the segregation energies count from there. PBEsol and RPBE take r²SCAN's change. The perfect crystal's barriers are still the smaller cell's. A learned potential proposed the defect's forms and the hops between them, some of several atoms at once, within about 4.5 Å of the boundary. An optimiser of ours then relaxed on r²SCAN's forces the forms that might be lowest, and the forms and saddles of the lowest routes, aiming at 0.03 eV/Å, on 4 k-points and with a Gaussian smearing of 0.25 eV. Those runs had no spin. For some lesser hop it found only a path that stays under the route's top, and no saddle. Each relaxed hop was traced from end to end, in steps that move no atom by more than about 1 Å, so a short one may have no points but its ends and its top. No frequencies were calculated. Each energy is a single point on 24 k-points, with a search for lower electronic states, extrapolated from a smearing of 0.15 eV. There the program solves a few k-points and interpolates to the rest, and the search's trials take a coarser mesh. The other methods are such single points on r²SCAN's deciding structures, on 24 k-points, scaled to their own volume of TiN: PBEsol (480 eV, lengths × 0.9931) and RPBE (480 eV, lengths × 1.01). Lengths, charges and moments are r²SCAN's. A route is a chain of hops that carries Al on without end, at least partly along the named direction, and its migration barrier is its highest point over that defect's lowest form. Each migration barrier counts from the lowest state in its own cell, so where the boundary binds the mover it can have a higher one than the crystal and still carry more.", "known_errors": "In random cases without a gap, a second search, twice as hard and on another potential, changed the easiest direction's value by 0.03 eV on average (2% of the mean value), and by over 0.1 eV in 4 of 32, and the other direction's by 0.02 eV on average (1% of the mean value), and by over 0.1 eV in 3 of 32. In tests, mostly of metals' grain boundaries, a new search in a cell of about twice the area changed the easiest direction's value by 0.15 eV on average (8% of the mean value), and by over 0.1 eV in 7 of 12, and the other direction's by 0.13 eV on average (6% of the mean value), and by over 0.1 eV in 3 of 11. One ordered boundary or interface at 0 K isn't a real one, which is more disordered and has many routes. ", "lab_check": "Too few measurements could be compared to pass or fail our migration barriers in conducting compounds. The mean error of r²SCAN was 1.56 eV for 3 loosely measured activation energies of guests in films of TiN (205% of their size, with all of ours too high). Such measurements disagree widely, and a film may have open gaps between its grains.", "clean_boundary": {"method": "r²SCAN", "crystal": "rock salt", "sigma": 3, "disorientation_deg": 60.0, "energy_J_m2": 2.389, "excess_volume_A": 0.42, "roomiest_hole_radius_A": 1.92, "roomiest_hole_radius_in_the_bulk_A": 1.83, "repeat_in_coincidence_cells": 1, "found_by": "A search of 555 trials on interatomic potentials, ranked by the learned PET-MAD, varied the grains' slide, the boundary's number of atoms and its repeat, at the crystal's composition. r²SCAN relaxed the lowest candidates, and this is the lowest of those that ended soundly, or the simplest that ties with it."}, "doubts": ["Some of these results are doubtful; see the notes after them."], "in_the_perfect_crystal": [{"defect": "Al as an interstitial", "searched": {"PET-MAD": {"starts": 18, "forms": 1, "paths": 4}, "r²SCAN": {"forms": 1, "paths": 1, "further_tops_looked_at": 1}}, "forms": [{"form": "A", "Al": {"neighbours_A": {"N": [1.8, 1.8, 1.8, 1.8], "Ti": [2.27, 2.27, 2.27, 2.27]}, "next_atom_beyond_those_A": 3.55, "Voronoi_volume_A3": 6.8, "Bader_charge_e": 2.43}, "over_the_lowest_form_eV": {"r²SCAN": 0.0}}], "main_hops": [{"hop": 1, "between_forms": ["A", "A"], "atoms_that_move_A": [["Al", 2.11]], "Al_at_the_top": {"neighbours_A": {"N": [1.75, 1.75]}, "next_atom_beyond_those_A": 1.95, "Voronoi_volume_A3": 8.3, "Bader_charge_e": 2.39}, "top_over_its_two_ends_eV": {"r²SCAN": [1.9, 1.9]}, "top_over_the_lowest_form_eV": {"r²SCAN": 1.9}}], "lowest_route_in_any_direction": {"hops_in_a_repeat": 2, "repeat_A": 3.0, "highest_hop": 1, "migration_barrier_eV": {"r²SCAN": 1.9, "PBEsol": 1.89, "RPBE": 1.75}}}], "at_the_boundary": [{"defect": "Al as an interstitial", "searched": {"PET-MAD": {"starts": 87, "forms": 35, "paths": 163}, "r²SCAN": {"forms": 8, "paths": 8, "further_tops_looked_at": 1}}, "forms": [{"form": "A", "Al": {"height_A": 0.0, "neighbours_A": {"N": [1.84, 1.84, 1.88, 1.88]}, "next_atom_beyond_those_A": 2.61, "Voronoi_volume_A3": 8.7, "Bader_charge_e": 2.44}, "over_the_lowest_form_eV": {"r²SCAN": 0.0}}, {"form": "B", "Al": {"height_A": 1.24, "neighbours_A": {"N": [1.95, 1.96, 2.01, 2.09, 2.27], "Ti": [2.5]}, "next_atom_beyond_those_A": 2.84, "Voronoi_volume_A3": 10.0, "Bader_charge_e": 2.29}, "antisites": ["Al on Ti"], "atoms_between_sites": ["Ti"], "host_atoms_well_off_their_sites": 1, "over_the_lowest_form_eV": {"r²SCAN": 1.04}}, {"form": "C", "Al": {"height_A": 0.03, "neighbours_A": {"N": [1.83, 1.85, 1.88, 1.88]}, "next_atom_beyond_those_A": 2.64, "Voronoi_volume_A3": 8.9, "Bader_charge_e": 2.43}, "atoms_between_sites": ["Al", "Ti"], "host_atoms_well_off_their_sites": 1, "over_the_lowest_form_eV": {"r²SCAN": 2.04}}, {"form": "D", "Al": {"height_A": 0.0, "neighbours_A": {"N": [1.86, 2.01, 2.01, 2.02, 2.02], "Ti": [2.38, 2.38, 2.38]}, "next_atom_beyond_those_A": 3.49, "Voronoi_volume_A3": 8.4, "Bader_charge_e": 2.43}, "over_the_lowest_form_eV": {"r²SCAN": 2.35}}, {"form": "E", "Al": {"height_A": 0.06, "neighbours_A": {"N": [1.86, 1.87, 1.88, 1.88]}, "next_atom_beyond_those_A": 2.61, "Voronoi_volume_A3": 9.1, "Bader_charge_e": 2.45}, "atoms_between_sites": ["Al", "Ti"], "host_atoms_well_off_their_sites": 1, "over_the_lowest_form_eV": {"r²SCAN": 2.36}}, {"form": "F", "Al": {"height_A": 0.01, "neighbours_A": {"N": [2.07, 2.08]}, "next_atom_beyond_those_A": 2.64, "Voronoi_volume_A3": 12.3, "Bader_charge_e": 1.16}, "atoms_between_sites": ["Al", "Ti"], "host_atoms_well_off_their_sites": 1, "over_the_lowest_form_eV": {"r²SCAN": 3.07}}], "main_hops": [{"hop": 1, "between_forms": ["A", "A"], "atoms_that_move_A": [["Al", 2.99]], "Al_at_the_top": {"height_A": 0.0, "neighbours_A": {"N": [1.85, 1.88, 1.88, 2.26, 2.26], "Ti": [2.38, 2.39, 2.42]}, "next_atom_beyond_those_A": 3.2, "Voronoi_volume_A3": 8.7, "Bader_charge_e": 2.42}, "top_over_its_two_ends_eV": {"r²SCAN": [2.38, 2.38]}, "top_over_the_lowest_form_eV": {"r²SCAN": 2.38}}, {"hop": 2, "between_forms": ["E", "B"], "atoms_that_move_A": [["Al", 2.59]], "Al_at_the_top": {"height_A": 0.78, "neighbours_A": {"N": [1.82, 1.84, 1.93]}, "next_atom_beyond_those_A": 2.31, "Voronoi_volume_A3": 10.4, "Bader_charge_e": 2.43}, "top_over_its_two_ends_eV": {"r²SCAN": [0.77, 2.09]}, "top_over_the_lowest_form_eV": {"r²SCAN": 3.13}}, {"hop": 3, "between_forms": ["C", "A"], "atoms_that_move_A": [["Ti", 2.45]], "Ti_at_the_top": {"height_A": 0.83, "neighbours_A": {"N": [1.91, 1.99, 2.03]}, "next_atom_beyond_those_A": 2.26, "Voronoi_volume_A3": 11.2, "Bader_charge_e": 1.66}, "top_over_its_two_ends_eV": {"r²SCAN": [1.14, 3.19]}, "top_over_the_lowest_form_eV": {"r²SCAN": 3.19}}, {"hop": 4, "between_forms": ["E", "C"], "atoms_that_move_A": [["Ti", 2.95]], "Ti_at_the_top": {"height_A": 1.27, "neighbours_A": {"N": [1.82, 2.02, 2.2]}, "next_atom_beyond_those_A": 2.41, "Voronoi_volume_A3": 12.5, "Bader_charge_e": 1.49}, "top_over_its_two_ends_eV": {"r²SCAN": [2.13, 2.44]}, "top_over_the_lowest_form_eV": {"r²SCAN": 4.48}}, {"hop": 5, "between_forms": ["F", "D"], "atoms_that_move_A": [["Al", 2.6], ["Ti", 2.46]], "Al_at_the_top": {"height_A": 1.01, "neighbours_A": {"N": [1.8, 1.8, 1.92]}, "next_atom_beyond_those_A": 2.23, "Voronoi_volume_A3": 9.7, "Bader_charge_e": 2.28}, "top_over_its_two_ends_eV": {"r²SCAN": [2.5, 3.23]}, "top_over_the_lowest_form_eV": {"r²SCAN": 5.58}}], "lowest_route_along_[1-10]": {"hops_in_a_repeat": 1, "repeat_A": {"[1-10]": 2.99, "[11-1]": 0.0}, "highest_hop": 1, "migration_barrier_eV": {"r²SCAN": 2.38, "PBEsol": 2.36, "RPBE": 2.22}}, "lowest_route_along_[11-1]": {"hops_in_a_repeat": 8, "repeat_A": {"[1-10]": 2.99, "[11-1]": 7.33}, "highest_hop": 5, "migration_barrier_eV": {"r²SCAN": 5.58, "PBEsol": 5.6, "RPBE": 4.67}}}], "result": {"in the perfect crystal": {"migration_barrier_eV": {"r²SCAN": 1.9, "PBEsol": 1.89, "RPBE": 1.75}}, "along [1-10]": {"migration_barrier_eV": {"r²SCAN": 2.38, "PBEsol": 2.36, "RPBE": 2.22}}, "along [11-1]": {"migration_barrier_eV": {"r²SCAN": 5.58, "PBEsol": 5.6, "RPBE": 4.67}}, "segregation_energy_eV_negative_if_bound": {"r²SCAN": -7.17, "PBEsol": -7.32, "RPBE": -6.68}, "easiest_top_over_the_lowest_state_in_the_perfect_crystal_eV": {"r²SCAN": -4.79, "PBEsol": -4.96, "RPBE": -4.47}, "easiest_direction_less_the_perfect_crystal_eV": {"r²SCAN": 0.48, "PBEsol": 0.47, "RPBE": 0.47}, "agreement": "The methods agree on the sign. In r²SCAN, PBEsol and RPBE the migration barrier is higher along the boundary. They span 0.01 eV, or 2% of the largest.", "with_the_segregation_energy_counted": {"about": "That difference plus the segregation energy is the change in the activation energy of the flux that this defect carries, while it's dilute and in equilibrium with the perfect crystal. A strongly bound one soon fills its sites, and then gains less. Another defect may carry more.", "easiest_direction_less_the_perfect_crystal_eV": {"r²SCAN": -6.69, "PBEsol": -6.85, "RPBE": -6.22}, "agreement": "The methods agree on the sign. In r²SCAN, PBEsol and RPBE that flux has a lower activation energy along the boundary. They span 0.63 eV, or 9% of the largest."}, "log10_rates": {"about": "The common logarithm of (kT/h) exp(−E/kT), per second, with that migration barrier as E. The prefactor is assumed, and entropies and correlation are left out, so it may be off by a few powers of ten. It's for a defect that is already there.", "at_100_C": {"easiest direction": {"r²SCAN": -19.3, "PBEsol": -19.0, "RPBE": -17.1, "spread": 2.2}, "perfect crystal": {"r²SCAN": -12.8, "PBEsol": -12.6, "RPBE": -10.7, "spread": 2.1}}, "at_400_C": {"easiest direction": {"r²SCAN": -4.7, "PBEsol": -4.5, "RPBE": -3.5, "spread": 1.2}, "perfect crystal": {"r²SCAN": -1.1, "PBEsol": -1.0, "RPBE": 0.0, "spread": 1.1}}}}, "structures": {"of": "Al as an interstitial, at the boundary, relaxed in r²SCAN", "cell_A": [[5.9852, 7.3304, 0.0], [-5.9852, 7.3304, 0.0], [0.0, 0.0, 26.7566]], "boundary_at_z_A": 13.38, "symbols": "N Ti N Ti Ti N N Ti Ti N N Ti N Ti Ti N N Ti Ti N N Ti N Ti Ti N N Ti Ti N N Ti N Ti Ti N N Ti Ti N Ti N N Ti Ti N N Ti N Ti Ti N Ti N N Ti Ti N N Ti N Ti Ti N N Ti N Ti Ti N Ti N N Ti Ti N N Ti N Ti Ti N Ti N N Ti Ti N N Ti Ti N N Ti Ti N N Ti N Ti Ti N Ti N N Ti Ti N N Ti N Ti Ti N N Ti N Ti Ti N Ti N N Ti Ti N N Ti N Ti Ti N Ti N N Ti Ti N N Ti Ti N N Ti Ti N N Ti N Ti Ti N Ti N N Ti Ti N N Ti N Ti Ti N N Ti N Ti Ti N Ti N N Ti Ti N N Ti N Ti Ti N Ti N N Ti Ti N N Ti Ti N N Ti Ti N N Ti N Ti Ti N Ti N N Ti Ti N N Ti N Ti Ti N N Ti N Ti Ti N Ti N N Ti Ti N N Ti N Ti Ti N Ti N N Ti Ti N N Ti Al", "lowest_form_A": [[-2.24, 7.58, 0.0], [-2.24, 11.2, 0.0], [-0.75, 12.22, 1.2], [-0.75, 8.59, 1.25], [-2.24, 13.46, 1.82], [-2.24, 9.83, 1.9], [-2.24, 9.83, 24.85], [-2.24, 13.46, 24.94], [-0.75, 8.59, 25.5], [-0.75, 12.22, 25.56], [0.75, 0.25, 0.0], [0.75, 3.87, 0.0], [2.24, 4.88, 1.2], [2.24, 1.26, 1.25], [0.75, 6.13, 1.82], [0.75, 2.5, 1.9], [0.75, 2.5, 24.85], [0.75, 6.13, 24.94], [2.24, 1.26, 25.5], [2.24, 4.88, 25.56], [0.75, 7.58, 0.0], [0.75, 11.2, 0.0], [2.24, 12.22, 1.2], [2.24, 8.59, 1.25], [0.75, 13.46, 1.82], [0.75, 9.83, 1.9], [0.75, 9.83, 24.85], [0.75, 13.46, 24.94], [2.24, 8.59, 25.5], [2.24, 12.22, 25.56], [3.74, 7.58, 0.0], [3.74, 11.2, 0.0], [5.24, 12.22, 1.2], [5.24, 8.59, 1.25], [3.74, 13.46, 1.82], [3.74, 9.83, 1.9], [3.74, 9.83, 24.85], [3.74, 13.46, 24.94], [5.24, 8.59, 25.5], [5.24, 12.22, 25.56], [-0.75, 11.0, 2.78], [-0.75, 14.65, 2.79], [-2.24, 12.24, 3.64], [-2.24, 8.56, 3.69], [-0.75, 13.46, 4.48], [-0.75, 9.78, 4.53], [-2.24, 14.66, 5.39], [-2.24, 11.0, 5.4], [-0.75, 12.22, 6.23], [-0.75, 8.57, 6.23], [-2.24, 13.43, 7.1], [-2.25, 9.77, 7.11], [-0.75, 10.99, 7.95], [-0.75, 7.33, 7.94], [-2.24, 12.21, 8.81], [-2.26, 8.54, 8.84], [-0.76, 13.44, 9.68], [-0.76, 9.77, 9.68], [-2.28, 7.34, 10.54], [-2.27, 11.02, 10.57], [-0.75, 12.16, 11.47], [-0.86, 8.56, 11.32], [-2.23, 13.41, 12.12], [-2.26, 9.79, 12.16], [-0.76, 14.42, 13.38], [-0.81, 10.83, 13.38], [-2.26, 9.79, 14.6], [-2.23, 13.41, 14.64], [-0.86, 8.56, 15.43], [-0.75, 12.16, 15.29], [-2.27, 11.02, 16.19], [-2.28, 7.34, 16.22], [-0.76, 9.77, 17.08], [-0.76, 13.44, 17.08], [-2.26, 8.54, 17.92], [-2.24, 12.21, 17.95], [-0.75, 7.33, 18.81], [-0.75, 10.99, 18.8], [-2.25, 9.77, 19.65], [-2.24, 13.43, 19.66], [-0.75, 8.57, 20.52], [-0.75, 12.22, 20.53], [-2.24, 11.0, 21.36], [-2.24, 14.66, 21.37], [-0.75, 9.78, 22.22], [-0.75, 13.46, 22.28], [-2.24, 8.56, 23.07], [-2.24, 12.24, 23.12], [-0.75, 14.65, 23.97], [-0.75, 11.0, 23.98], [2.24, 3.68, 2.78], [2.24, 7.32, 2.79], [0.75, 4.91, 3.64], [0.75, 1.23, 3.69], [2.24, 6.13, 4.48], [2.24, 2.45, 4.54], [0.75, 7.33, 5.38], [0.75, 3.67, 5.4], [2.25, 4.9, 6.22], [2.24, 1.24, 6.24], [0.75, 6.1, 7.09], [0.75, 2.44, 7.12], [2.24, 3.67, 7.94], [2.24, -0.0, 7.95], [0.75, 4.88, 8.8], [0.75, 1.2, 8.86], [2.24, 6.1, 9.65], [2.24, 2.42, 9.7], [0.75, 0.02, 10.57], [0.75, 3.66, 10.56], [2.25, 4.84, 11.45], [2.22, 1.21, 11.54], [0.75, 6.02, 12.07], [0.75, 2.46, 12.17], [2.17, 7.18, 13.38], [2.24, 3.45, 13.38], [0.75, 2.46, 14.59], [0.75, 6.02, 14.69], [2.22, 1.21, 15.22], [2.25, 4.84, 15.31], [0.75, 3.66, 16.19], [0.75, 0.02, 16.19], [2.24, 2.42, 17.05], [2.24, 6.1, 17.11], [0.75, 1.2, 17.89], [0.75, 4.88, 17.95], [2.24, -0.0, 18.8], [2.24, 3.67, 18.82], [0.75, 2.44, 19.64], [0.75, 6.1, 19.67], [2.24, 1.24, 20.52], [2.25, 4.9, 20.54], [0.75, 3.67, 21.36], [0.75, 7.33, 21.37], [2.25, 2.45, 22.22], [2.24, 6.13, 22.28], [0.75, 1.23, 23.07], [0.75, 4.91, 23.12], [2.24, 7.32, 23.96], [2.25, 3.67, 23.98], [2.25, 11.0, 2.78], [2.24, 14.65, 2.79], [0.75, 12.24, 3.64], [0.75, 8.56, 3.69], [2.24, 13.46, 4.48], [2.24, 9.78, 4.53], [0.75, 14.66, 5.39], [0.75, 11.0, 5.4], [2.24, 12.22, 6.23], [2.25, 8.57, 6.23], [0.75, 13.42, 7.09], [0.75, 9.77, 7.11], [2.25, 10.99, 7.95], [2.25, 7.33, 7.94], [0.75, 12.22, 8.82], [0.75, 8.52, 8.83], [2.25, 13.44, 9.68], [2.26, 9.77, 9.68], [0.75, 7.34, 10.52], [0.75, 11.0, 10.57], [2.25, 12.16, 11.47], [2.35, 8.56, 11.32], [0.75, 13.41, 12.12], [0.75, 9.75, 12.13], [2.25, 14.42, 13.38], [2.31, 10.83, 13.38], [0.75, 9.75, 14.62], [0.75, 13.41, 14.63], [2.35, 8.56, 15.43], [2.25, 12.16, 15.29], [0.75, 11.0, 16.19], [0.75, 7.34, 16.24], [2.26, 9.77, 17.08], [2.25, 13.44, 17.08], [0.75, 8.52, 17.93], [0.75, 12.22, 17.94], [2.25, 7.33, 18.81], [2.25, 10.98, 18.8], [0.75, 9.77, 19.65], [0.75, 13.42, 19.67], [2.25, 8.57, 20.52], [2.24, 12.22, 20.53], [0.75, 11.0, 21.36], [0.75, 14.66, 21.37], [2.24, 9.78, 22.22], [2.24, 13.46, 22.28], [0.75, 8.56, 23.07], [0.75, 12.24, 23.12], [2.24, 14.65, 23.97], [2.25, 11.0, 23.98], [5.24, 11.0, 2.78], [5.24, 14.65, 2.79], [3.74, 12.24, 3.64], [3.74, 8.56, 3.69], [5.24, 13.46, 4.48], [5.24, 9.78, 4.54], [3.74, 14.66, 5.39], [3.74, 11.0, 5.4], [5.24, 12.23, 6.22], [5.24, 8.57, 6.24], [3.73, 13.43, 7.1], [3.75, 9.77, 7.11], [5.24, 11.0, 7.94], [5.24, 7.33, 7.95], [3.74, 12.21, 8.81], [3.76, 8.54, 8.84], [5.24, 13.44, 9.65], [5.24, 9.76, 9.7], [3.77, 7.34, 10.54], [3.76, 11.02, 10.57], [5.23, 12.17, 11.45], [5.26, 8.54, 11.54], [3.73, 13.41, 12.12], [3.75, 9.79, 12.16], [5.31, 14.51, 13.38], [5.24, 10.78, 13.38], [3.75, 9.79, 14.6], [3.73, 13.41, 14.63], [5.26, 8.54, 15.22], [5.23, 12.17, 15.31], [3.76, 11.02, 16.19], [3.77, 7.33, 16.22], [5.24, 9.75, 17.05], [5.24, 13.43, 17.11], [3.76, 8.54, 17.92], [3.74, 12.21, 17.95], [5.24, 7.33, 18.8], [5.24, 11.0, 18.82], [3.75, 9.77, 19.65], [3.73, 13.43, 19.66], [5.24, 8.57, 20.52], [5.24, 12.23, 20.54], [3.74, 11.0, 21.36], [3.74, 14.66, 21.37], [5.24, 9.78, 22.22], [5.24, 13.46, 22.28], [3.74, 8.56, 23.07], [3.74, 12.24, 23.12], [5.24, 14.65, 23.96], [5.24, 11.0, 23.98], [0.75, 8.4, 13.38]], "top_of_the_easiest_route_A": [[-2.24, 7.58, 0.0], [-2.24, 11.2, 0.0], [-0.75, 12.22, 1.2], [-0.75, 8.59, 1.25], [-2.24, 13.46, 1.82], [-2.24, 9.83, 1.9], [-2.24, 9.83, 24.85], [-2.24, 13.46, 24.94], [-0.75, 8.59, 25.5], [-0.75, 12.22, 25.56], [0.75, 0.25, 0.0], [0.75, 3.87, 0.0], [2.24, 4.88, 1.2], [2.24, 1.26, 1.25], [0.75, 6.13, 1.82], [0.75, 2.5, 1.9], [0.75, 2.5, 24.85], [0.75, 6.13, 24.94], [2.24, 1.26, 25.5], [2.24, 4.88, 25.56], [0.75, 7.58, 0.0], [0.75, 11.2, 0.0], [2.24, 12.22, 1.2], [2.24, 8.59, 1.25], [0.75, 13.46, 1.82], [0.75, 9.83, 1.9], [0.75, 9.83, 24.85], [0.75, 13.46, 24.94], [2.24, 8.59, 25.5], [2.24, 12.22, 25.56], [3.74, 7.58, 0.0], [3.74, 11.2, 0.0], [5.24, 12.22, 1.2], [5.24, 8.59, 1.25], [3.74, 13.46, 1.82], [3.74, 9.83, 1.9], [3.74, 9.83, 24.85], [3.74, 13.46, 24.94], [5.24, 8.59, 25.5], [5.24, 12.22, 25.56], [-0.75, 11.0, 2.78], [-0.75, 14.65, 2.79], [-2.24, 12.24, 3.64], [-2.24, 8.56, 3.68], [-0.75, 13.47, 4.47], [-0.75, 9.79, 4.53], [-2.24, 14.66, 5.39], [-2.25, 11.0, 5.39], [-0.75, 12.23, 6.22], [-0.75, 8.57, 6.22], [-2.24, 13.43, 7.1], [-2.25, 9.77, 7.09], [-0.75, 10.98, 7.95], [-0.75, 7.32, 7.92], [-2.24, 12.22, 8.81], [-2.28, 8.53, 8.78], [-0.74, 13.45, 9.69], [-0.75, 9.8, 9.6], [-2.26, 7.33, 10.5], [-2.26, 11.01, 10.57], [-0.74, 12.2, 11.47], [-0.7, 8.52, 11.05], [-2.28, 13.44, 12.12], [-2.2, 9.74, 12.12], [-0.76, 14.48, 13.38], [-0.64, 11.27, 13.38], [-2.2, 9.73, 14.64], [-2.28, 13.44, 14.63], [-0.7, 8.51, 15.7], [-0.74, 12.2, 15.29], [-2.27, 11.0, 16.19], [-2.26, 7.32, 16.26], [-0.75, 9.8, 17.16], [-0.74, 13.44, 17.07], [-2.28, 8.53, 17.97], [-2.24, 12.22, 17.94], [-0.75, 7.32, 18.84], [-0.75, 10.98, 18.81], [-2.25, 9.77, 19.67], [-2.24, 13.43, 19.66], [-0.75, 8.56, 20.54], [-0.75, 12.22, 20.54], [-2.25, 11.0, 21.36], [-2.24, 14.66, 21.37], [-0.75, 9.78, 22.23], [-0.75, 13.47, 22.28], [-2.24, 8.56, 23.08], [-2.24, 12.24, 23.12], [-0.75, 14.65, 23.97], [-0.75, 11.0, 23.98], [2.24, 3.67, 2.77], [2.25, 7.32, 2.79], [0.75, 4.91, 3.64], [0.75, 1.23, 3.69], [2.25, 6.13, 4.48], [2.24, 2.46, 4.53], [0.75, 7.33, 5.38], [0.75, 3.67, 5.4], [2.25, 4.89, 6.22], [2.24, 1.23, 6.23], [0.75, 6.09, 7.08], [0.74, 2.44, 7.12], [2.24, 3.67, 7.94], [2.23, -0.0, 7.94], [0.75, 4.87, 8.8], [0.74, 1.22, 8.86], [2.24, 6.11, 9.66], [2.24, 2.43, 9.7], [0.74, 0.03, 10.55], [0.74, 3.66, 10.58], [2.24, 4.83, 11.46], [2.21, 1.2, 11.48], [0.76, 6.07, 12.11], [0.76, 2.46, 12.17], [2.23, 7.09, 13.38], [2.24, 3.46, 13.38], [0.76, 2.45, 14.59], [0.76, 6.06, 14.65], [2.21, 1.2, 15.27], [2.24, 4.82, 15.29], [0.74, 3.66, 16.18], [0.74, 0.02, 16.2], [2.24, 2.42, 17.06], [2.24, 6.11, 17.09], [0.74, 1.22, 17.89], [0.75, 4.87, 17.95], [2.23, -0.01, 18.82], [2.24, 3.67, 18.82], [0.74, 2.43, 19.64], [0.75, 6.09, 19.67], [2.24, 1.23, 20.52], [2.25, 4.89, 20.54], [0.75, 3.66, 21.36], [0.75, 7.33, 21.38], [2.24, 2.45, 22.22], [2.24, 6.12, 22.28], [0.75, 1.23, 23.07], [0.75, 4.91, 23.12], [2.25, 7.32, 23.96], [2.24, 3.67, 23.98], [2.25, 11.0, 2.78], [2.24, 14.65, 2.79], [0.75, 12.24, 3.64], [0.75, 8.56, 3.68], [2.24, 13.46, 4.48], [2.24, 9.78, 4.53], [0.75, 14.66, 5.39], [0.76, 11.0, 5.39], [2.24, 12.23, 6.22], [2.26, 8.57, 6.23], [0.74, 13.43, 7.1], [0.76, 9.77, 7.09], [2.24, 11.0, 7.94], [2.26, 7.32, 7.94], [0.75, 12.21, 8.82], [0.78, 8.53, 8.78], [2.25, 13.44, 9.66], [2.24, 9.76, 9.71], [0.79, 7.32, 10.5], [0.76, 11.01, 10.59], [2.25, 12.17, 11.46], [2.24, 8.55, 11.53], [0.79, 13.44, 12.13], [0.64, 9.73, 12.15], [2.26, 14.42, 13.38], [2.23, 10.79, 13.38], [0.63, 9.72, 14.6], [0.79, 13.44, 14.63], [2.24, 8.54, 15.22], [2.25, 12.16, 15.3], [0.76, 11.0, 16.17], [0.79, 7.31, 16.26], [2.24, 9.75, 17.05], [2.25, 13.44, 17.1], [0.78, 8.53, 17.97], [0.75, 12.21, 17.94], [2.26, 7.32, 18.81], [2.24, 11.0, 18.81], [0.76, 9.77, 19.67], [0.74, 13.43, 19.66], [2.26, 8.56, 20.52], [2.24, 12.22, 20.54], [0.75, 11.0, 21.36], [0.75, 14.66, 21.37], [2.24, 9.78, 22.22], [2.24, 13.46, 22.28], [0.75, 8.56, 23.08], [0.75, 12.24, 23.12], [2.24, 14.65, 23.96], [2.25, 11.0, 23.98], [5.24, 11.01, 2.78], [5.24, 14.65, 2.79], [3.74, 12.24, 3.64], [3.74, 8.56, 3.69], [5.24, 13.46, 4.47], [5.24, 9.78, 4.53], [3.74, 14.66, 5.38], [3.74, 11.0, 5.4], [5.24, 12.23, 6.22], [5.24, 8.57, 6.24], [3.74, 13.42, 7.08], [3.74, 9.77, 7.12], [5.24, 11.0, 7.94], [5.24, 7.33, 7.96], [3.74, 12.2, 8.8], [3.75, 8.54, 8.87], [5.24, 13.42, 9.62], [5.23, 9.76, 9.72], [3.75, 7.36, 10.56], [3.74, 10.99, 10.58], [5.24, 12.17, 11.45], [5.23, 8.53, 11.58], [3.72, 13.4, 12.1], [3.72, 9.79, 12.17], [5.22, 14.4, 13.38], [5.24, 10.79, 13.38], [3.72, 9.78, 14.59], [3.72, 13.4, 14.66], [5.23, 8.52, 15.17], [5.24, 12.17, 15.3], [3.74, 10.99, 16.18], [3.75, 7.36, 16.19], [5.23, 9.76, 17.04], [5.24, 13.41, 17.13], [3.75, 8.54, 17.88], [3.74, 12.2, 17.95], [5.24, 7.33, 18.79], [5.23, 11.0, 18.82], [3.74, 9.76, 19.64], [3.74, 13.42, 19.68], [5.24, 8.56, 20.51], [5.24, 12.22, 20.54], [3.74, 11.0, 21.36], [3.74, 14.66, 21.38], [5.24, 9.78, 22.22], [5.24, 13.46, 22.28], [3.74, 8.56, 23.07], [3.74, 12.24, 23.12], [5.24, 14.65, 23.97], [5.24, 11.0, 23.98], [-1.07, 8.89, 13.38]]}, "notes_on_the_results": {"doubts": ["For Al as an interstitial, at the boundary: at its highest point along [11-1] the two sides have sheared by 0.5 Å, which one defect couldn't do to a wide boundary, so that barrier may depend on the cell's width.", "For Al as an interstitial, at the boundary: its route along [11-1] passes a form with an atom on another element's site, and such routes weren't sought systematically."]}, "run_times": ["search for forms and paths on the learned potential PET-MAD (241 atoms): 5,940 s on 16 vCPUs (Intel Xeon).", "r²SCAN relaxations of forms, paths and saddles in the DFT code, 19 runs (241 atoms): 282 to 13,021 s each on 16 vCPUs (AMD EPYC, Intel Xeon).", "search for forms and paths on the learned potential PET-MAD, 9 runs (129 to 241 atoms): 2 to 2,085 s each on 8 vCPUs (AMD EPYC, Intel Xeon).", "r²SCAN single point, with a search for lower electronic states, in the DFT code, in which at least one calculation stopped for want of memory, 12 runs (240 to 241 atoms): 1,229 to 8,700 s each on 16 vCPUs (AMD EPYC, Intel Xeon).", "r²SCAN single point, with a search for lower electronic states, in the DFT code, 7 runs (129 to 433 atoms): 51 to 138 s each on one H100.", "r²SCAN single point, with a search for lower electronic states, in the DFT code, 7 runs (241 atoms): 1,034 to 2,451 s each on 32 vCPUs (AMD EPYC 9755, Intel Xeon).", "PBEsol stresses of the perfect crystal, for its lattice, in the DFT code (2 atoms): 5 s on 16 vCPUs (AMD EPYC).", "PBEsol single point, with a search for lower electronic states, in the DFT code, 4 runs (128 to 241 atoms): 151 to 1,251 s each on 16 vCPUs (AMD EPYC, Intel Xeon 6975P-C).", "PBEsol single point, with a search for lower electronic states, in the DFT code, in which at least one calculation stopped for want of memory: 273 s on 16 vCPUs (Intel Xeon).", "PBEsol single point, with a search for lower electronic states, in the DFT code (241 atoms): 1,083 s on 32 vCPUs (AMD EPYC 9755).", "RPBE stresses of the perfect crystal, for its lattice, in the DFT code (2 atoms): 5 s on 16 vCPUs (AMD EPYC).", "RPBE single point, with a search for lower electronic states, in the DFT code, 5 runs (128 to 241 atoms): 141 to 1,323 s each on 16 vCPUs (AMD EPYC, Intel Xeon 6975P-C).", "r²SCAN single point, with a search for lower electronic states, in the DFT code, 3 runs (129 to 240 atoms): 35 to 59 s each on one H200.", "r²SCAN relaxations of forms, paths and saddles in the DFT code, 3 runs (129 atoms): 552 to 1,136 s each on 8 vCPUs (AMD EPYC).", "PBEsol single point, with a search for lower electronic states, in the DFT code, 2 runs (129 atoms): 25 to 30 s each on one H200.", "RPBE single point, with a search for lower electronic states, in the DFT code, 2 runs (129 atoms): 21 to 25 s each on one H200.", "r²SCAN single point, with a search for lower electronic states, in the DFT code (128 atoms): 316 s on 16 vCPUs (AMD EPYC).", "r²SCAN relaxation (129 atoms): 180 s on 8 vCPUs (AMD EPYC).", "r²SCAN relaxation (433 atoms): 25 s on one H100."]}